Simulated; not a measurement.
{"what": "One Ar atom of 25 eV hits bare MgO(100), along the normal, as an ion from a plasma would", "aimed_at": "a point 0.1 Å from the highest atom, which is O", "series": "Other records change one of the energy, the projectile, the angle, the aim and the surface.", "method": "Born–Oppenheimer dynamics on r²SCAN forces from plane-wave PAW DFT in VASP, at a cutoff of 400 eV, with the PAW files Mg_pv, O_GW_new and Ar_GW, the Γ point, Gaussian smearing of 0.08 eV and no dipole correction. Our script moved the atoms by velocity Verlet, with a varying time step. The slab was relaxed in r²SCAN, to forces of 0.03 eV/Å, and starts at rest, with no thermal or zero-point motion. The Ar arrives as a neutral atom with 25 eV far from the surface, and stands for an ion that has been neutralised on its way in. The atoms at the slab's back are on weak springs, with friction and a mass of at least 16 daltons, so that they take up the shock as a deep solid would. Atoms over 4.7 Å to the side of the first contact have a weaker friction, which takes up what would have spread sideways, unless the projectile has touched them or they're off their sites. Spin-polarised states are tried as atoms come loose. They're also tried every 70 steps while a bond is broken. If a trial's state is lower, and the atom or group that gains the moment is loose, that gets the difference back as motion, having been pulled back by too high a state. Otherwise the difference is lost. Whatever comes clear of the slab is taken out of the cell, and its energy is corrected for the rest of its way by calculating it and the slab apart. The run ends 60 fs after the last atom had 1 eV or was on its way out, or at a limit of time or steps. It goes on for up to 510 fs after the hardest collision while a halogen, or a projectile heavier than He, is driven in and most of the energy is potential, since it may then rebound. If a bond has changed, an atom other than H is over 2 Å from its place, or the slab has gained or lost an atom, it's then relaxed with its back held, which is a sudden quench.", "surface": "The slab was cut from the bulk crystal, with 3 planes, of which the lowest is held. Its back is bare and relaxed. For this impact it was thickened by 6.2 Å of its crystal. The cell is Mg₉₆O₉₆, over 141 Å², and 10.5 Å thick. Here only 32 atoms count as its back, and the rest are free.", "known_errors": "This is one trajectory, and no yield or mean. The first collision changes smoothly with the aim and the energy, but what leaves and what damage stays can change wholly with a shift of a few tenths of an Å, as a real surface's vibrations would bring. The surface is undamaged, where one under a plasma is soon disordered. The electrons stay in their ground state, so an ion's neutralisation energy and any heating of the electrons are left out. Along the part of its path that lies no more than 1 Å outside the slab, Lindhard and Scharff's formula puts the projectile's loss to them at 0.1 eV (under 1% of its energy), which is only a rough guide for so slow an atom, and ignores the slab's gap, which should lessen it. The usual cells' sizes and frictions were tested with the learned potential NEP89 and a ZBL repulsion, on 780 impacts of Ar at 25 to 75 eV on 13 surfaces, against cells of about 800 to 1,500 atoms, which for the amorphous ones were wider but no deeper. The projectile's fate was the same in 97%, and the energy that it kept differed by a mean 0.4% of the impact's. Where either cell lost an atom off its top, both lost as many in about 70%. The counts of broken bonds differed by 28% of their mean. This sort of impact hasn't been checked against measurements.", "doubts": ["Some of these results are doubtful; see the notes after them."], "depths": "Depths count down from the host's top, which is the highest atom of its own elements in the slab at rest, outside any loose molecule, and are negative above that. Bonds are judged by distance.", "first_atoms_near_the_line_of_flight_in_r²SCAN": [{"atom": "O", "depth_Å": 0.0, "off_the_line_by_Å": 0.09, "bonded_to": "5 Mg", "its_shortest_bond_Å": 2.08, "Bader_charge_e": -1.73}, {"atom": "Mg", "depth_Å": 2.1, "off_the_line_by_Å": 0.1, "bonded_to": "6 O", "its_shortest_bond_Å": 2.09, "Bader_charge_e": 1.73}, {"atom": "O", "depth_Å": 4.19, "off_the_line_by_Å": 0.09, "bonded_to": "6 Mg", "its_shortest_bond_Å": 2.09, "Bader_charge_e": -1.73}, {"atom": "Mg", "depth_Å": 6.29, "off_the_line_by_Å": 0.1, "bonded_to": "6 O", "its_shortest_bond_Å": 2.09, "Bader_charge_e": 1.73}], "outcome_in_r²SCAN": "The Ar is reflected, and keeps 3.58 eV (14.3% of its energy). Nothing else leaves within 218 fs. No bond is left broken or new.", "the_trajectory_in_r²SCAN": {"fs": 218, "steps": 97, "the_projectile's_greatest_depth_Å": -0.67, "its_closest_approaches_Å": {"Mg": 2.2, "O": 1.63}, "what_came_clear": [{"what": "Ar", "through": "the top", "clear_after_fs": 158, "kinetic_energy_far_away_eV": 3.58, "degrees_from_the_normal": 13, "turned_by_degrees": 167, "cost_of_the_rest_of_its_way_when_taken_out_eV": 0.02}], "greatest_kinetic_energy_of_one_of_the_slab's_atoms_eV": {"Mg": {"in_the_trajectory": 9.2, "from_a_head-on_collision_of_two_free_atoms": 23.52}, "O": {"in_the_trajectory": 6.88, "from_a_head-on_collision_of_two_free_atoms": 20.42}}, "where_the_energy_is_at_the_end_eV": {"the_motion_of_all_that_left": 3.58, "the_motion_of_all_that_stayed": 7.77, "potential_energy": 8.63, "taken_up_by_friction": 5.92, "lost_by_the_total's_error": -0.9}, "some_steps": {"columns": ["fs", "the projectile's depth, Å", "its kinetic energy, eV", "its nearest atom, Å", "the slab's kinetic energy, eV", "the potential energy, eV"], "rows": [[1.2, -3.52, 25.03, "O 3.52", 0.0, -0.03], [7.1, -2.87, 24.93, "O 2.87", 0.0, 0.09], [13.1, -2.22, 23.76, "O 2.24", 0.03, 1.23], [19.4, -1.58, 16.97, "O 1.72", 1.36, 6.72], [22.4, -1.33, 11.74, "O 1.63", 4.15, 9.18], [30.0, -0.9, 3.48, "O 1.82", 6.08, 15.57], [59.8, -0.98, 1.54, "Mg 2.48", 8.16, 15.68], [81.1, -1.62, 2.37, "Mg 2.84", 8.99, 13.57], [98.6, -2.22, 2.73, "O 2.90", 9.33, 12.42], [116.4, -2.87, 3.16, "O 2.68", 11.28, 9.59], [131.4, -3.46, 3.51, "O 2.91", 10.86, 8.97], [146.4, -4.07, 3.59, "O 3.49", 9.72, 9.28], [188.4, null, null, null, 8.08, 9.46]]}}, "the_hardest_collision": {"about": "The step with the greatest force on the projectile, before anything had left. Its potential energy counts from the slab at rest and the projectile far away, and is a single point in each method on r²SCAN's structures.", "fs": 22.4, "depth_Å": -1.33, "nearest_atom": "O", "distance_Å": 1.63, "r²SCAN_force_eV_per_Å": 22.8, "the_projectile's_kinetic_energy_eV": 11.74, "potential_energy_eV": {"r²SCAN": 9.18, "r²SCAN+rVV10": 9.02, "PBEsol": 8.69, "RPBE": 9.63}, "the_methods'_spread": "0.94 eV, which is 4% of the impact's energy", "potential_energy_in_tests_eV": {"r²SCAN with more k-points": 9.19}}, "starting_structure": {"about": "36 atoms at and beneath the first contact, relaxed in r²SCAN. All places are in Cartesian Å, with x and y from the aim, and z from the host's top. The line of flight crosses x = y = 0 at z = 0.00.", "cell": [[11.866, 0.0, 0.0], [0.0, 11.866, 0.0], [0.0, 0.0, 24.5]], "r²SCAN_gap_on_these_k-points_eV": 4.3, "atoms": ["O -0.08 -0.03 0.00", "O 2.88 -0.03 0.00", "O -0.08 2.94 0.00", "O -0.08 -2.99 0.00", "O -3.05 -0.03 0.00", "O 2.88 2.94 0.00", "O 2.88 -2.99 0.00", "O -3.05 2.94 0.00", "O -3.05 -2.99 0.00", "Mg 1.39 1.45 -0.04", "Mg 1.39 -1.52 -0.04", "Mg -1.58 1.45 -0.04", "Mg -1.58 -1.52 -0.04", "Mg 4.36 1.45 -0.04", "Mg 4.36 -1.52 -0.04", "Mg 1.39 4.42 -0.04", "Mg -1.58 4.42 -0.04", "Mg 1.39 -4.48 -0.04", "Mg -0.09 -0.03 -2.10", "Mg 2.88 -0.03 -2.10", "Mg -0.09 2.93 -2.10", "Mg -0.09 -3.00 -2.10", "Mg -3.06 -0.03 -2.10", "Mg 2.88 2.93 -2.10", "Mg 2.88 -3.00 -2.10", "Mg -3.06 2.93 -2.10", "Mg -3.06 -3.00 -2.10", "O 1.40 1.45 -2.11", "O 1.40 -1.51 -2.11", "O -1.57 1.45 -2.11", "O -1.57 -1.51 -2.11", "O -0.08 -0.03 -4.19", "Mg 1.39 1.45 -4.20", "Mg 1.39 -1.51 -4.20", "Mg -1.58 1.45 -4.20", "Mg -1.58 -1.51 -4.20"]}, "notes_on_the_results": {"doubts": ["The total energy rose by up to 0.92 eV (4% of the impact's energy)."]}, "run_times": ["r²SCAN relaxation in VASP (192 atoms): 1,976 s on 32 vCPUs (AMD EPYC).", "single points of a free atom or molecule in VASP, in several spin states (r²SCAN) (1 atoms): 32 s on 16 vCPUs (AMD EPYC).", "a leg of a r²SCAN trajectory in VASP, 2 runs (193 atoms): 5,976 to 7,297 s each on 32 vCPUs (AMD EPYC, Intel Xeon).", "single points in VASP (r²SCAN, r²SCAN+rVV10, PBEsol, RPBE), 2 runs (192 to 193 atoms): 682 to 692 s each on 32 vCPUs (AMD EPYC, Intel Xeon).", "single points of a free atom or molecule in VASP, in several spin states (r²SCAN, r²SCAN+rVV10, PBEsol, RPBE) (1 atoms): 54 s on 16 vCPUs (AMD EPYC).", "r²SCAN single point in VASP, with Bader's charges by critic2 (192 atoms): 339 s on 32 vCPUs (AMD EPYC).", "single point in VASP (r²SCAN), 2 runs (192 to 193 atoms): 565 to 819 s each on 32 vCPUs (AMD EPYC, Intel Xeon)."]}